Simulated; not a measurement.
{"capacitor": "A film of polar (Pca2₁) HfO₂ (111), 6 cation planes thick, at the polar bulk's lattice, between Ru(0001) electrodes, polarised upwards, with one O vacancy just under cation plane 6 (by its place in the cubic fluorite), on a site that is threefold in the bulk", "model": "It's a periodic stack at 0 K, which starts as one domain with abrupt, coherent interfaces, though the search may move their outermost anions. One slab of the electrode joins the film's top to the next image's bottom, which shorts the capacitor. The cell's area is 44.9 Å², each plane has 4 of the film's cations, and the electrodes are strained onto it. Unless a change is named, the film starts stoichiometric, with each face ending in a whole plane of O, one for each outermost cation. Its polar axis is at about 55° to its normal. Polarisation is counted from the cubic fluorite's, with every O kept between its two planes of cations.", "method": "Plane-wave PAW DFT in VASP 6.6.1 at 520 eV, with 4 irreducible k-points, Gaussian smearing of 0.15 eV and no spin. For each face the learned potential PET-MAD proposed structures, from a basin-hopping search of the registry and the outermost atoms' places, at one orientation of the electrode. Where it found several low ones, they were ranked by three DFT steps each, in a film of 4 cation planes whose middle was held as in the bulk. The whole stack's atoms and its third cell vector were then relaxed in r²SCAN+rVV10, with PET-MAD proposing the steps. Every other method is a single point on that structure. In that relaxed stack PET-MAD tried 2 anions to take. After three DFT steps its best starts had 0.00 eV and 0.01 eV (from the unrelaxed site) over the one that was relaxed in r²SCAN+rVV10, as a neutral cell. The defect repeats every 45 Å² (2.2×10¹⁴ cm⁻²), with its nearest image 7.1 Å away. A defect can trade electrons with the electrodes, and a charged one is then a sheet of charge, which can cost more than a dilute one would. The O goes to O₂ at 0 K, with no zero-point energy or correction of the molecule's binding. Where atoms took each other's sites, the defect is given where it ended. The emptied site is carried with the cation planes beside it. The bands' shifts are those of the electrostatic potential at the cations. A barrier is the distance from the Fermi level to the film's band edge, extrapolated to its outermost cations along the straight line of the electrostatic potential at its middle's atoms, whose slope is the field. In a polar (001) fluorite that line is fitted with a tail from each face, which falls to 31% a plane, so its field is the one that the middle would have without the faces' distortions. r²SCAN+rVV10's edges are those of a crystal that repeats the film's middle, on a Γ-centred mesh and without spin–orbit coupling. A layer's offset is null where it lacks a fifth or more of the bulk's anions.", "known_errors": "These energies have no measured values to be checked against. Faces of nearly the same energy can have very different barriers, and the search can miss a lower one. Between HfO₂, Hf₀.₅Zr₀.₅O₂ and ZrO₂ on one electrode, beyond the usual shift between those films, 30% of the barriers differed by over 0.25 eV (14% of their mean), and the worst by 2.5 eV, which can reverse the change on switching. So such a difference may come from the face that was found, and not from the film or electrode.", "numerical_checks": "The relaxation took 6 DFT points, and left a largest force of 0.015 eV/Å. A single point with spin ended with no moment over 0.05 µB.", "the_film's_bulk": {"lattice": "stress-free", "atoms_in_its_cell": 12, "that_cell's_r²SCAN+rVV10_edges_A": [5.221, 5.012, 5.035], "angles_deg": [90.0, 90.0, 90.0], "gaps_eV": {"r²SCAN+rVV10": 4.95, "PBEsol": 4.36, "LDA": 4.28, "RPBE": 4.54, "TASK": 5.82, "HSE06": 6.12}, "the_polar_phase's_r²SCAN+rVV10_polarisation_across_the_film_uC_per_cm2": 32.0, "its_PBEsol_optical_permittivity": 5.09}, "the_electrodes": {"crystal": "hcp Ru", "face": "Ru(0001)", "r²SCAN+rVV10_bulk_a_b_c_A": [2.699, 2.699, 4.255], "principal_strains_to_fit_the_film_percent": [2.1, -0.5], "atomic_planes": 6, "atoms_in_its_first_plane": {"Ru": 7}}, "energy_to_make_it_eV": {"r²SCAN+rVV10": 5.35, "PBEsol": 4.82, "LDA": 5.2, "RPBE": 4.51, "the_methods_agree_in_sign": "yes", "PBEsol_on_a_finer_k-mesh": 4.8}, "without_the_defect": {"outcome": "It stays polar, with 108% of the bulk's polarisation across its middle.", "r²SCAN+rVV10_barriers_at_the_bottom_and_top_eV": {"for_electrons": [2.12, 2.32], "for_holes": [2.83, 2.62]}, "r²SCAN+rVV10_upward_field_MV_per_cm": 1.4}, "r²SCAN+rVV10_surroundings": {"the_emptied_site": {"height_above_the_bottom_cation_plane_A": 13.4, "its_nearest_atoms_before_A": "Hf 2.00; Hf 2.09; Hf 2.25; O 2.46; O 2.58; O 2.66; O 2.75; O 2.78", "and_after_A": "O 2.00; Hf 2.14; O 2.17; Hf 2.21; Hf 2.42; O 2.47; O 2.63; O 2.74"}, "electrons_that_the_electrode's_own_atoms_gain_at_the_bottom_and_top_by_Bader": [0.08, 0.54], "cation_planes_from_the_bottom": {"height_A": [0.0, 2.95, 5.89, 8.83, 11.77, 14.77], "cations'_offset_above_their_layer's_anions_A": [0.13, 0.16, 0.15, 0.15, 0.15, 0.43], "that_offset_in_the_bulk_A": [0.17, 0.17, 0.17, 0.17, 0.17, 0.17], "states_at_the_Fermi_level_per_eV_and_cation": [0.11, 0.0058, 0.00033, 0.00078, 0.013, 0.18], "cations'_mean_Bader_charge_e": [2.56, 2.66, 2.66, 2.66, 2.64, 2.4], "that_offset_without_the_defect_A": [0.16, 0.18, 0.18, 0.18, 0.18, 0.23], "the_defect's_shift_of_the_bands_against_the_Fermi_level_eV": [-0.07, -0.21, -0.35, -0.46, -0.55, 0.02]}}, "r²SCAN+rVV10_structure": {"formula": "O47Hf24Ru42", "cell_A": [[-3.471, 6.199, 0.0], [-7.237, 0.0, 0.0], [1.101, -1.068, 30.688]], "only_these_atoms_are_printed": "those within 4.5 Å of the defect", "the_emptied_site_x_y_z_A": [-3.94, 2.8, 13.4], "atoms_x_y_z_A": "O -3.12 2.09 9.40; O -4.27 3.81 10.86; O -3.06 0.07 10.90; O -8.77 3.34 11.09; Hf -3.20 2.08 11.45; Hf -7.01 2.22 11.75; O -5.10 1.36 11.76; Hf -8.36 5.35 11.89; Hf -4.87 5.45 11.98; O -6.60 4.20 12.37; O -1.59 1.35 12.60; O -2.95 5.15 12.77; O -7.74 6.00 13.77; O -6.66 2.06 13.82; O -5.08 5.52 14.09; O -8.65 3.52 14.17; Hf -6.82 4.30 14.65; Hf -1.18 1.34 14.72; Hf -3.23 4.24 14.81; Hf -5.05 1.27 14.92; O -3.11 1.93 15.01; O -5.05 3.35 15.18; O -6.75 0.05 15.39; Ru -3.09 1.59 17.27; Ru -5.19 3.39 17.33"}, "run_times": ["r²SCAN+rVV10 relaxation of the film's bulk crystal in VASP (12 atoms): 676 s on 32 vCPUs (AMD EPYC).", "r²SCAN+rVV10, PBEsol, LDA, RPBE, TASK band edges of the film's bulk crystal in VASP (12 atoms): 71 s on 32 vCPUs (AMD EPYC).", "HSE06 band edges of the film's bulk crystal in VASP (12 atoms): 1,942 s on 32 vCPUs (AMD EPYC).", "r²SCAN+rVV10 Berry phases and PBEsol optical permittivity of the film's bulk crystal in VASP (12 atoms): 841 s on 32 vCPUs (AMD EPYC).", "r²SCAN+rVV10 relaxation of an electrode's bulk crystal in VASP (2 atoms): 217 s on 16 vCPUs (AMD EPYC).", "r²SCAN+rVV10 relaxation and single points of a molecule in VASP (2 atoms): 313 s on 16 vCPUs (AMD EPYC).", "search for an interface's structure with the learned potential PET-MAD, 2 runs (78 atoms): 423 to 440 s each on 32 vCPUs (AMD EPYC).", "first relaxation of a capacitor with the learned potential PET-MAD, 5 runs (90 to 114 atoms): 12 to 22 s each on 8 vCPUs (AMD EPYC, Intel Xeon).", "r²SCAN+rVV10 relaxation of a capacitor in VASP, with steps from PET-MAD, 8 runs (90 to 114 atoms): 1,089 to 3,844 s each on 32 vCPUs (AMD EPYC).", "search for a defect's site with the learned potential PET-MAD (114 atoms): 143 s on 32 vCPUs (Intel Xeon).", "r²SCAN+rVV10 single point of a capacitor in VASP, with Bader charges by critic2, 2 runs (113 to 114 atoms): 931 to 981 s each on 32 vCPUs (Intel Xeon).", "PBEsol, LDA, RPBE single points of a capacitor in VASP, 2 runs (113 to 114 atoms): 890 to 1,265 s each on 32 vCPUs (AMD EPYC).", "PBEsol single point of a capacitor in VASP, 2 runs (113 to 114 atoms): 1,226 to 1,289 s each on 32 vCPUs (AMD EPYC).", "r²SCAN+rVV10 single point of a capacitor with spin in VASP, 2 runs (113 to 114 atoms): 2,507 to 2,853 s each on 32 vCPUs (AMD EPYC, Intel Xeon).", "TASK single point of a capacitor in VASP (114 atoms): 1,049 s on 32 vCPUs (AMD EPYC).", "r²SCAN+rVV10 band edges and Berry phase of a crystal that repeats the film's middle in VASP (12 atoms): 80 s on 32 vCPUs (Intel Xeon)."]}